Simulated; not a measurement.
{"formula": "Sr3Pd16O32", "space_group": "P-1", "property": "Bader charges", "method": {"name": "r²SCAN, with Bader's analysis of the density", "program": "our DFT code", "known_error": "In our tests on over 100 crystals, our DFT code's and VASP's mean charges of an element differed by 0.01 e in the median, and by about 0.3 e at most, in perchlorates, where our DFT code's match a calculation with all the electrons."}, "notes": ["Sites are numbered by element in the order of the structure's list, and are given only where an element's atoms differ by 0.05 e or more.", "A Bader charge is not an oxidation state: in a salt it's usually smaller, and in an alloy it also counts how the atoms share the space.", "Our own script averages the atoms' charges, and gives any maximum of the density on a bond between two like atoms of a non-metal or metalloid to those atoms.", "Electrons between the atoms, as in an electride, count as an atom's unless the density has a maximum there.", "The remaining notes are on the crystal's structure and ground state.", "Without a U, r²SCAN can turn an insulating oxide or halide with moments into a metal.", "r²SCAN can give a metal moments that are too large, or that the real one lacks, and can choose the wrong order."], "caution": "The crystal's structure or ground state is in some doubt; see the notes after the results.", "values": {"mean_charges_e": {"Sr": 1.7, "Pd": 1.43, "O": -0.87}, "charges_of_unlike_sites_e": {"Pd1": 1.45, "Pd2": 1.41, "Pd3": 1.42, "Pd4": 1.46, "Pd5": 1.4, "Pd6": 1.42, "Pd7": 1.43, "Pd8": 1.44, "O1": -0.91, "O2": -0.86, "O3": -0.91, "O4": -0.83, "O5": -0.91, "O6": -0.81, "O7": -0.86, "O8": -0.91, "O9": -0.92, "O10": -0.86, "O11": -0.82, "O12": -0.91, "O13": -0.9, "O14": -0.83, "O15": -0.81, "O16": -0.92}, "mean_basin_volumes_Å3": {"Sr": 19.1, "Pd": 11.4, "O": 11.6}}, "structure": {"cell": {"a": 8.293, "b": 8.586, "c": 9.901, "alpha": 68.08, "beta": 70.86, "gamma": 75.63}, "sites": [["Sr", "1a", 0, 0, 0], ["Sr", "2i", 0.3148, 0.3088, 0.6862], ["Pd", "2i", 0.0564, 0.7739, 0.759], ["Pd", "2i", 0.1223, 0.7991, 0.3834], ["Pd", "2i", 0.1277, 0.4541, 0.3652], ["Pd", "2i", 0.1888, 0.4712, 0.9945], ["Pd", "2i", 0.3105, 0.0257, 0.5095], ["Pd", "2i", 0.376, 0.05, 0.1305], ["Pd", "2i", 0.3735, 0.7035, 0.1169], ["Pd", "2i", 0.4356, 0.7187, 0.7446], ["O", "2i", 0.0123, 0.3308, 0.0074], ["O", "2i", 0.1211, 0.0302, 0.219], ["O", "2i", 0.1146, 0.7088, 0.2215], ["O", "2i", 0.1267, 0.3555, 0.2157], ["O", "2i", 0.1298, 0.5476, 0.5246], ["O", "2i", 0.1338, 0.8845, 0.5375], ["O", "2i", 0.1342, 0.2236, 0.5288], ["O", "2i", 0.2299, 0.9108, 0.749], ["O", "2i", 0.2516, 0.5731, 0.7664], ["O", "2i", 0.3719, 0.2785, 0.967], ["O", "2i", 0.3613, 0.6107, 0.9671], ["O", "2i", 0.3595, 0.9529, 0.9752], ["O", "2i", 0.3845, 0.8038, 0.2699], ["O", "2i", 0.381, 0.4747, 0.2782], ["O", "2i", 0.4096, 0.1198, 0.2855], ["O", "2i", 0.493, 0.1713, 0.4859]], "relaxed_in": "r²SCAN", "starting_structure": "a guess, made by putting other elements into another crystal's structure, and relaxing or resizing it with learned potentials"}, "ground_state": {"method": "r²SCAN", "program": "our DFT code", "energy_above_hull_meV_per_atom": 15, "magnetic_order": "ferromagnetic", "kind_of_order_is_decided_in_this_method": false}, "notes_on_the_results": {"notes": ["The remaining notes are on the crystal's structure and ground state.", "The magnetic order is undecided, since the lowest states are too close to rank with confidence."]}, "run_times": {"this_property": ["Our DFT code, r²SCAN single point with Bader charges (51 atoms, 168 k-points, spin-polarised): 8.1 min on 16 vCPUs (AMD EPYC)."]}}